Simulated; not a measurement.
{"series": "The size of Ni on a site of Al in crystals with a gap, at the charge +1", "what_changes": "the host", "about": "These values are gathered from the members' own records, and the series may have further members that aren't given here. A pair of members is compared in the methods that have both. The methods disagree on it if two put it in opposite orders, each by more than any stated margin, and it's otherwise too close to tell if one is within that margin. Signs are counted likewise. A percentage is null where the mean size is within the margin. Agreement between methods doesn't show that they're right.", "quantities": [{"quantity": "the relaxation volume with the Fermi level tied to the conduction band's edge, in Å³", "methods_and_checks": ["Plane-wave PAW DFT, from supercells' stresses, with each method on its own lattice. Against measurements, and as a share of their mean size, HSE06 missed the volumes of 12 dopants in Si, Ge, GaAs and diamond by 20% on average, the pressure shifts of 16 levels in Si, Ge, GaAs and InP by 19%, and the traceless dipoles of 6 defects in Si and diamond by 26%, with every clear sign right. Most of those levels' shifts are largely the band's own. No other host was checked, and so no oxide or nitride."], "members": [{"member": "rhombohedral LaAlO3", "HSE06": -2.3, "DD-r²SCAN": -2.4, "r²SCAN": -1.4}, {"member": "α-Al2O3", "HSE06": 7.9, "DD-r²SCAN": 7.5, "r²SCAN": 8.1}], "agreement": {"margin": 0.7, "all methods": {"on_each_member's_sign": {"agree": 2, "disagree": 0}, "on_each_pair's_order": {"agree": 1, "disagree": 0}}, "DD-r²SCAN against HSE06": {"on_each_member's_sign": {"agree": 2, "disagree": 0}, "on_each_pair's_order": {"agree": 1, "disagree": 0}, "mean_difference": -0.25, "mean_absolute_difference_as_percent_of_the_mean_size": 4.9, "mean_absolute_difference_in_changes_between_members_as_percent_of_their_mean_size": 2.9}, "r²SCAN against HSE06": {"on_each_member's_sign": {"agree": 2, "disagree": 0}, "on_each_pair's_order": {"agree": 1, "disagree": 0}, "mean_difference": 0.55, "mean_absolute_difference_as_percent_of_the_mean_size": 10.8, "mean_absolute_difference_in_changes_between_members_as_percent_of_their_mean_size": 6.9}}}]}